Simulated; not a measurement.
{"reaction": "Rh(CH2CHCH2)(CO) + NH3 → RhH(CH2CHCH2)(NH2)(CO)", "what": "Oxidative addition in the gas: the metal inserts into the N–H bond of NH3.", "abbreviations": {"CH2CHCH2": "allyl"}, "about": "One reaction of two uncharged molecules in the gas. The first is a precursor for atomic layer or chemical vapour deposition, a fragment of one or the product of its earlier exchanges, and the other a co-reactant, etchant, by-product or radical that it may meet. Such reactions run where doses overlap, and are only analogues of those on a surface. The reaction was listed by rule, so the same pair may react faster in another way, and its molecules may never have been made. Each is taken as a monomer, though some, such as BH3 and many of Al's, dimerise. Formulas show which atoms are joined, and no multiple bonds.", "method": {"program": "PySCF 2.15.1, in Gaussian basis sets with density fitting. Elements beyond Kr have scalar-relativistic core potentials, and lighter ones no relativity.", "search": "The learned potential OrbMol-v2 searched each molecule's shapes, conformers and spins. It sought the path from random guesses with the bonds half made, and by drawing the free molecules together, and followed each saddle down on both sides. Isomers of one complex are taken to interconvert freely.", "structures": "The lowest few forms of each molecule and the lowest path's saddles were relaxed in ωB97X-D3(BJ), in def2-TZVP with def2-SVP on C and H. So were that path's intermediates, and the reactants' complex and the deepest one where the potential binds them by over 34 kJ/mol, in one whole spin. That functional also gave the harmonic vibrations (by finite differences), the dipoles, the Mayer bond orders and the Hirshfeld charges, whose free atoms are spherical, spin-restricted Hartree–Fock ones.", "energies": "Single points on those structures in def2-TZVPD, with no counterpoise correction. ωB97M-V is the main method, and each molecule has the spin that is lowest in it. Open shells are unrestricted, and so is a singlet saddle, pair's complex or molecule with a partly filled d shell, where ωB97X-D3(BJ) finds that lower. Those states were tested for stability only in that functional, from which the others start. The d⁰ molecules of Cr, Ru and Os were tested too, unless a doubt says otherwise, but are taken as open shells only where all four functionals prefer that by 8 kJ/mol or more, since exact exchange favours it. Other singlet molecules are restricted and untested. r²SCAN has no exact exchange, and usually puts barriers too low. Spin–orbit coupling is left out, but for the levels of free O, OH and halogen atoms, which are from separate first-order PBE0 runs in our DFT code.", "CCSD(T)": "On restricted Hartree–Fock orbitals with a frozen core, in def2-TZVPP, plus MP2's change on going to def2-QZVPP. It isn't extrapolated to a complete basis. Transition metals' outer s and p shells, and the d shells of Ga to Br and In to I, are correlated in these valence bases with no counterpoise correction, which overbinds their saddles and complexes (by up to 26 kJ/mol, or 39%, in a few tests in MP2).", "thermal_terms": "Ideal gases at 1 bar, of rigid rotors with unscaled harmonic vibrations, each in one conformer. The entropy of modes under about 100 cm⁻¹ is damped by Grimme's formula. All the methods share these terms.", "rates": "Transition-state theory from the free reactants over each saddle, with Eckart's tunnelling. That is in series with their meeting, as hard spheres 5 Å across, and with the products' parting, by detailed balance with such a meeting (or for a single product, with its falling apart at kT/h). They're forward rates, in the limit of high pressure, with any complex in a steady state. An error of 10 kJ/mol changes one eightfold at 300 °C. The shared entropies' error can be tenfold too, and isn't in the spread."}, "known_errors": ["Against measurements on small molecules, ωB97M-V missed three of our five marks. Its reaction enthalpies are off by 7 kJ/mol on average (8%) in 27 cases with no transition metal, which passed, and by 20 (24%) in 14 with one, which missed. Its 16 rates of abstraction are off threefold on average, which passed. Its 12 other rates are off twentyfold, and their changes between like cases by 106%, which missed. The worst are its only two of transition metals: Ti(NMe2)4 with NH3 is ten million times too slow, for no known reason, and Fe(CO)4 with H2, which changes spin, 20,000 times too fast. Its 20 activation energies are off by 7 kJ/mol (42%), which missed. In that order CCSD(T), which lacks that Ti case, is off by 6%, 16%, elevenfold, eightfold and 21%. Four more cases have no calculated rate. Nearly all the rates are of silanes and germanes, and none is of Mo, W, Ru, Rh or Ir, nor of an exchange between centres, a silylation, an addition to an oxo or a transfer of O.", "In 47 random cases with a rate, most of them small, a separate search from other random starts gave one over ten times higher in 1 (2%), by 300,000 times, and over ten times lower in 2.", "DFT refines only the potential's lowest saddle for a stage, unless that fails. "], "molecules": {"Rh(CH2CHCH2)(CO)": {"spin": "singlet", "charges_e": ["Rh +0.19"], "dipole_D": 1.87, "symmetry_number": 1}, "NH3": {"spin": "singlet", "reacting_bonds": ["N–H 1.01 Å, order 1.00"], "charges_e": ["N -0.33"], "dipole_D": 1.7, "symmetry_number": 3}, "RhH(CH2CHCH2)(NH2)(CO)": {"spin": "singlet", "reacting_bonds": ["Rh–N 1.97 Å, order 0.94", "Rh–H 1.51 Å, order 0.92"], "charges_e": ["Rh +0.36"], "dipole_D": 1.8, "symmetry_number": 1}}, "the_parted_bond_in_the_product": "N–H 2.65 Å, order 0.06", "reaction_enthalpy_at_298_K_kJ_mol": {"ωB97M-V": 10.1, "PW6B95-D3(BJ)": 20.8, "PBE0-D3(BJ)": 8.6, "r²SCAN-D4": -19.8, "CCSD(T)": 2.4, "range": "40.6 kJ/mol, 329% of their mean size", "signs": "differ"}, "of_which_zero_point_kJ_mol": 1.7, "reaction_entropy_at_298_K_J_mol_K": -151.9, "ωB97M-V_reaction_free_energy_at_1_bar_kJ_mol": {"100 °C": 66.8, "200 °C": 81.8, "300 °C": 96.5, "400 °C": 111.0}, "paths": [{"whole_spin": "singlet", "tries": 240, "path": "The lowest found. A lower one may exist.", "stages": [{"saddle_between": "the reactants' complex and the product, by descents on the potential, whose saddle is like this one", "imaginary_mode_cm-1": "837i", "enthalpy_over_the_free_reactants_at_298_K_kJ_mol": {"ωB97M-V": 29.9, "PW6B95-D3(BJ)": 36.3, "PBE0-D3(BJ)": 23.4, "r²SCAN-D4": -2.8, "CCSD(T)": 16.5, "range": "39.1 kJ/mol, 180% of their mean size", "signs": "differ"}, "of_which_zero_point_kJ_mol": -1.8, "entropy_at_298_K_J_mol_K": -157.9, "parting": ["N–H 1.70 Å, order 0.36"], "forming": ["Rh–N 2.02 Å, order 0.66", "Rh–H 1.54 Å, order 0.68"], "charge_on_the_first_reactants_atoms_e": 0.15, "structure_Å": "Rh 0.00 0.00 0.00; C -1.72 -1.25 0.36; H -1.24 -2.20 0.63; H -2.55 -0.94 1.01; C -1.71 -0.84 -1.00; H -2.44 -0.11 -1.35; C -0.54 -1.09 -1.77; H 0.00 -2.04 -1.62; H -0.46 -0.65 -2.76; C 0.05 0.87 1.69; O 0.02 1.41 2.70; N 1.78 0.69 -0.67; H 2.18 1.52 -0.27; H 1.92 0.74 -1.67; H 0.21 1.33 -0.75"}], "lowest_complexes_found": [{"what": "the reactants' complex", "enthalpy_over_the_free_reactants_at_298_K_kJ_mol": {"ωB97M-V": -115.1, "PW6B95-D3(BJ)": -108.8, "PBE0-D3(BJ)": -117.5, "r²SCAN-D4": -123.5, "range": "14.7 kJ/mol, 13% of their mean size", "signs": "agree"}, "entropy_at_298_K_J_mol_K": -141.9, "parting": ["N–H 1.01 Å, order 0.97"], "forming": ["Rh–N 2.17 Å, order 0.34", "Rh–H 2.69 Å, order 0.00"], "charge_on_the_first_reactants_atoms_e": -0.21}]}], "rates": {"°C": [100, 200, 300, 400], "log10_rate_constant_cm3_per_molecule_and_s": {"ωB97M-V": [-18.6, -17.6, -16.9, -16.4], "PW6B95-D3(BJ)": [-19.5, -18.3, -17.5, -16.9], "PBE0-D3(BJ)": [-17.7, -16.9, -16.3, -15.9], "r²SCAN-D4": [-14.2, -14.1, -14.0, -13.9], "CCSD(T)": [-16.8, -16.1, -15.7, -15.3], "range": [5.3, 4.2, 3.5, 3.0]}, "ωB97M-V_log10_chance_per_collision": [-9.4, -8.4, -7.7, -7.2], "ωB97M-V_limited_at_300_°C_by": "a saddle", "ωB97M-V_tunnelling_factor_at_the_highest_saddle": [1.6, 1.4, 1.2, 1.2]}, "doubts": ["A single product has to lose its energy in collisions, so at a reactor's low pressure the rate can be far lower, or the product may fall apart in another way.", "Some of these results are doubtful; see the notes after them."], "notes_on_the_results": {"doubts": ["At 100 °C and 1 bar a complex's free energy in ωB97M-V is 62 kJ/mol under both the free reactants' and the products'. So once collisions have cooled it the pair can be held there, and the products may come far more slowly than this rate, which counts only free reactants."]}, "run_times": ["search over shapes, conformers and spins, with the learned potential OrbMol-v2, 3 runs (4 to 15 atoms): 12 to 79 s each on 4 vCPUs (AMD EPYC, Intel Xeon).", "ωB97X-D3(BJ) relaxations and vibrations, and single points in four functionals, in PySCF, 2 runs (11 to 15 atoms): 436 to 942 s each on 8 vCPUs (AMD EPYC, Intel Xeon).", "ωB97X-D3(BJ) relaxations and vibrations, and single points in four functionals, in PySCF (4 atoms): 16 s on 4 vCPUs (AMD EPYC).", "search for a reaction's path, with the learned potential OrbMol-v2, 3 runs (15 atoms): 340 to 370 s each on 16 vCPUs (AMD EPYC).", "ωB97X-D3(BJ) saddle search and vibrations, and single points in four functionals, in PySCF (15 atoms): 616 s on 8 vCPUs (AMD EPYC).", "ωB97X-D3(BJ) relaxation of a complex, its vibrations, and single points in four functionals, in PySCF (15 atoms): 803 s on 8 vCPUs (AMD EPYC).", "CCSD(T) in a triple-zeta basis, and MP2 in that and a quadruple-zeta one, in PySCF, 3 runs (11 to 15 atoms): 1,303 to 4,296 s each on 16 vCPUs (AMD EPYC, Intel Xeon).", "CCSD(T) in a triple-zeta basis, and MP2 in that and a quadruple-zeta one, in PySCF (4 atoms): 8 s on 4 vCPUs (AMD EPYC)."]}